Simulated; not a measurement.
{"material": "P4/nmm AcOBr(001) on F-43m CdSe(100)", "family": "junctions of semiconductors and insulators", "design": {"substrate": "CdSe F-43m", "film": "AcOBr", "fit": 1}, "method": "One abrupt interface between two stoichiometric slabs in vacuum, at 0 K, with the film strained to the substrate. Indices are on the axes of each space group's standard setting. Each crystal was relaxed beforehand in r²SCAN+rVV10 in VASP. The learned potential PET-MAD ranked its faces and endings, and with D3 chose the arrangement, and but for magnetic metals and some other magnets set the film's thinning and inner displacements and each slab's far face, which DFT holds as they are. r²SCAN+rVV10 in our DFT code (PAW, 480 eV, dipole correction) relaxed up to 6 Å on each side of the interface, and the same atoms of each slab alone, for up to three pairs of endings. The values are those of the pair with the highest work of separation less the cost of its two cuts, which is the potential's less what the bare slabs gain in DFT. Band edges are those of the unstrained bulk crystals in HSE06, plus any spin–orbit shift from r²SCAN in VASP, lined up by the atoms' potentials in each slab's middle, and followed to the interface along any field there.", "check_against_measurements": {"summary": "The valence offsets were compared with published measurements on 103 pairs, whatever face was measured, and the conduction offsets on 40, many of them derived from measured gaps. They were 0.91 and 0.93 eV off (root mean square). Half of the valence offsets were within 0.38 eV, but 19 missed by over 1 eV, and the worst by 3.9 eV. Sorted afterwards, those with a face that is said to be made neutral by a partly filled plane, or with a warning of a field, did no better than predicting no change, and those with a gap of over 6 eV were about 1.2 eV off. The work and the dipole are unchecked. About a fifth of the library was added after this comparison: most of its magnets, ordered alloys and semimetals, every crystal of over 24 atoms, and those with Pr, Nd or a noble gas.", "properties": {"valence offset": {"bar": "missed, with a mean error in a change of 0.92 eV, against a bar of 0.35 and 1.76 for predicting no change", "least_change_taken_as_resolved": "0.95 eV"}, "conduction offset": {"bar": "missed, with a mean error in a change of 0.70 eV, against a bar of 0.35 and 1.42 for predicting no change", "least_change_taken_as_resolved": "0.95 eV"}}}, "known_limit": "Our DFT code often warns that a k-mesh, which is shifted off Γ, lacks the crystal's symmetry. For 107 bulk crystals with that warning, the HSE06 gaps were within 0.1 eV of VASP's. Its effect on the slabs is untested.", "warnings": ["Nothing tests how far the two crystals would react in time, or whether this interface could be grown. Other faces, endings or oxygen contents can give very different values."], "caution": "Some of these results are doubtful; see the notes after them.", "substrate": {"formula": "CdSe", "space_group": "F-43m", "lattice_lengths_A": [6.111, 6.111, 6.111], "face": "(100)", "cells_in_the_ending": 2, "outer_planes_before_relaxing": "Cd, Se₂ at 1.5 Å", "on_the_relaxed_bare_face": "each element's outermost atom lies at a depth of 0.0 Å for Cd and 0.1 Å for Se", "hse06_gap_eV": 1.39, "r2scan_rvv10_gap_without_spin_orbit_coupling_eV": 1.01, "spin_orbit_coupling_included": true, "bare_ionisation_energy_eV": 5.83, "bare_electron_affinity_eV": 4.44}, "film": {"formula": "AcOBr", "space_group": "P4/nmm", "lattice_lengths_A": [4.295, 4.295, 7.497], "face": "(001)", "cells_in_the_ending": 1, "outer_planes_before_relaxing": "Br, Ac at 1.5 Å, O₂ at 2.7 Å", "on_the_relaxed_bare_face": "each element's outermost atom lies at a depth of 0.0 Å for Br, 1.6 Å for Ac and 2.8 Å for O", "note": "The lattice lengths are the unstrained crystal's, and the bare levels the strained film's.", "hse06_gap_eV": 5.18, "r2scan_rvv10_gap_without_spin_orbit_coupling_eV": 4.58, "spin_orbit_coupling_included": true, "bare_ionisation_energy_eV": 7.45, "bare_electron_affinity_eV": 2.27}, "fit": "2 cells of AcOBr(001) on 2 of CdSe(100), with [1-10] along [001], in 37.3 Å² and 68 atoms; the film is strained by +0.6% and +0.6% in the plane and −0.6% along its normal", "values": {"valence_offset_eV": -1.45, "conduction_offset_eV": 2.34, "work_of_separation_J_per_m2": 0.5, "shortest_distance_across_A": 3.0, "interface_dipole_eV": 0.17, "alignment": "straddling (type I), with the lower conduction edge in CdSe and the higher valence edge in CdSe"}, "standard_errors": {}, "definitions": {"valence_offset_eV": "The film's valence edge less the substrate's.", "conduction_offset_eV": "The film's conduction edge less the substrate's.", "work_of_separation_J_per_m2": "The energy to part the interface into two relaxed slabs, with the film still strained.", "shortest_distance_across_A": "The shortest distance between an atom of the substrate and one of the film.", "interface_dipole_eV": "How far joining raises the film's levels against the substrate's, from where a common vacuum level puts them."}, "search": ["the learned potential PET-MAD, with D3's dispersion, relaxed 32 placings of 2 pairs of endings, and has a work of separation of 0.69 J/m² for this one", "CdSe(100) is made neutral by a partly filled outer plane, and ends, before relaxing and in 2 cells of its face, in Cd, Se₂ at 1.5 Å", "AcOBr ends, before relaxing and in one cell of its face, in Br, Ac at 1.5 Å, O₂ at 2.7 Å"], "other_endings": ["in the same DFT with CdSe ending in Se, Cd₂ at 1.5 Å, which ranks 0.51 J/m² behind: valence offset −0.74 eV, conduction offset +3.05 eV, dipole −0.38 eV and work of separation 0.28 J/m², with a bare ionisation energy of 7.09 eV for CdSe and Br–Se nearest across (its joined cell's furthest atom, of Se, moved 0.80 Å)"], "bonding": "shortest distance across 3.00 Å (Br–Cd, the film's atom first); contacts within 1.17 times their covalent radii and 0.7 Å of both atoms' shortest: Br–Cd 5.4 per nm² at 3.00–3.01 Å, Ac–Se 5.4 per nm² at 3.77 Å", "structure": {"cell_A": [[4.321, 4.321, 0.0], [-4.321, 4.321, 0.0], [0.0, 0.0, 57.6]], "symbols": "Cd Se Se Cd Cd Se Se Cd Cd Se Se Cd Cd Se Se Cd Cd Se Se Cd Cd Se Se Cd Cd Se Se Cd Cd Se Se Cd Br Ac O O Ac Br Br Ac O O Ac Br Br Ac O O Ac Br Br Ac O O Ac Br Br Ac O O Ac Br Br Ac O O Ac Br", "substrate_atoms": 32, "positions_from_the_learned_potential_A": [[4.31, 4.31, 6.76], [1.87, 4.32, 6.87], [-1.88, 4.32, 6.87], [2.16, 2.16, 8.43], [2.16, 6.48, 8.43], [-0.0, 2.15, 9.98], [-0.01, 6.5, 9.98], [-4.32, 4.32, 11.5], [0.0, 4.32, 11.5], [2.16, 4.32, 13.03], [-2.16, 4.32, 13.03], [2.16, 2.16, 14.55], [-2.16, 2.16, 14.55], [-0.0, 2.16, 16.08], [0.0, 6.48, 16.08], [-4.32, 4.32, 17.61], [0.0, 4.32, 17.61], [2.16, 4.32, 19.14], [-2.16, 4.32, 19.14], [-2.16, 6.48, 20.66], [-2.16, 2.16, 20.66], [0.0, 2.16, 22.19], [0.0, 6.48, 22.19], [-4.32, 4.32, 23.72], [0.0, 4.32, 23.72], [2.14, 4.31, 25.27], [-2.14, 4.31, 25.27], [-2.16, 6.48, 26.76], [2.17, 6.47, 26.76], [0.0, 1.86, 28.32], [0.01, 6.78, 28.32], [-0.0, 4.32, 28.31], [0.0, 6.48, 50.84], [-2.15, 4.32, 49.3], [-4.31, 4.32, 48.08], [-2.14, 2.16, 48.08], [0.01, 6.48, 46.85], [-2.15, 4.32, 45.4], [0.01, 6.47, 43.39], [-2.15, 4.31, 41.91], [-4.31, 4.32, 40.67], [-2.15, 2.15, 40.67], [0.01, 6.48, 39.43], [-2.15, 4.32, 37.95], [0.01, 6.47, 35.94], [-2.14, 4.32, 34.43], [-4.3, 4.32, 33.23], [-2.14, 2.16, 33.24], [0.01, 6.49, 31.99], [-2.12, 4.32, 30.58], [0.0, 2.16, 50.84], [2.17, 4.32, 49.3], [0.02, 4.32, 48.08], [-2.14, 6.48, 48.08], [0.01, 2.16, 46.85], [2.17, 4.32, 45.4], [0.01, 2.15, 43.39], [2.17, 4.31, 41.91], [0.01, 4.32, 40.67], [-2.15, 6.47, 40.67], [0.01, 2.16, 39.43], [2.17, 4.32, 37.95], [0.01, 2.15, 35.94], [2.17, 4.32, 34.43], [0.02, 4.32, 33.24], [-2.14, 6.48, 33.24], [0.01, 2.15, 31.99], [2.14, 4.32, 30.59]], "relaxed_positions_A": [[4.31, 4.31, 6.76], [1.87, 4.32, 6.87], [-1.88, 4.32, 6.87], [2.16, 2.16, 8.43], [2.16, 6.48, 8.43], [-0.0, 2.15, 9.98], [-0.01, 6.5, 9.98], [-4.32, 4.32, 11.5], [0.0, 4.32, 11.5], [2.16, 4.32, 13.03], [-2.16, 4.32, 13.03], [2.16, 2.16, 14.55], [-2.16, 2.16, 14.55], [0.0, 2.16, 16.08], [0.0, 6.48, 16.08], [-4.32, 4.32, 17.61], [0.0, 4.32, 17.61], [2.16, 4.32, 19.14], [-2.16, 4.32, 19.14], [-2.16, 6.48, 20.66], [-2.16, 2.16, 20.66], [0.0, 2.16, 22.19], [0.0, 6.48, 22.19], [-4.32, 4.32, 23.72], [0.0, 4.32, 23.72], [2.14, 4.32, 25.24], [-2.14, 4.32, 25.24], [-2.16, 6.48, 26.78], [2.16, 6.48, 26.78], [0.0, 1.84, 28.31], [0.0, 6.8, 28.31], [0.0, 4.32, 28.47], [0.0, 6.49, 50.92], [-2.15, 4.33, 49.37], [-4.31, 4.33, 48.16], [-2.15, 2.16, 48.16], [0.01, 6.48, 46.92], [-2.15, 4.32, 45.48], [0.01, 6.48, 43.47], [-2.15, 4.32, 41.98], [-4.32, 4.32, 40.75], [-2.15, 2.16, 40.74], [0.01, 6.48, 39.51], [-2.15, 4.32, 38.02], [0.01, 6.48, 36.01], [-2.15, 4.32, 34.53], [-4.32, 4.32, 33.29], [-2.15, 2.16, 33.3], [0.01, 6.48, 32.06], [-2.11, 4.32, 30.61], [0.0, 2.17, 50.92], [2.17, 4.33, 49.37], [0.01, 4.33, 48.16], [-2.15, 6.48, 48.16], [0.01, 2.16, 46.92], [2.17, 4.32, 45.48], [0.01, 2.16, 43.47], [2.17, 4.32, 41.98], [0.0, 4.32, 40.75], [-2.15, 6.48, 40.74], [0.01, 2.16, 39.51], [2.17, 4.32, 38.02], [0.01, 2.16, 36.01], [2.16, 4.32, 34.53], [0.01, 4.32, 33.31], [-2.15, 6.48, 33.3], [0.01, 2.15, 32.06], [2.12, 4.32, 30.61]], "largest_force_eV_per_A": 0.074}, "notes_on_the_results": {"warnings": ["CdSe's bare levels, and so the dipole, are those of its partly filled plane, and may be far from a real surface's. So may the line-up, where the crystals hardly bond.", "The joined cell has rearranged, moving an atom of Cd in CdSe by 1.4 Å, and another search could end elsewhere.", "Alone, the slab of CdSe has rearranged, moving an atom of Cd by 1.4 Å, much as in the joined cell. Its bare levels are that slab's, and the work is measured against it."]}, "run_times": ["structure search with the learned potential PET-MAD and D3 (68 atoms): 124 s on 16 vCPUs (AMD EPYC).", "r²SCAN+rVV10 potentials and edges of a bulk crystal in our DFT code (2 atoms): 6 s on 16 vCPUs (Intel Xeon).", "HSE06 band edges of a bulk crystal in our DFT code (2 atoms): 11 s on 16 vCPUs (Intel Xeon).", "r²SCAN+rVV10 potentials and edges of a bulk crystal in our DFT code (6 atoms): 6 s on 16 vCPUs (AMD EPYC).", "HSE06 band edges of a bulk crystal in our DFT code (6 atoms): 75 s on 16 vCPUs (AMD EPYC).", "r²SCAN+rVV10 relaxation of a slab in our DFT code, 4 runs (36 to 68 atoms): 176 to 3,843 s each on 16 vCPUs (Intel Xeon).", "r²SCAN+rVV10 single point of a slab in our DFT code, 3 runs (36 to 68 atoms): 58 to 522 s each on 16 vCPUs (Intel Xeon).", "r²SCAN+rVV10 relaxation of a slab in our DFT code, 2 runs (32 atoms): 73 to 81 s each on 16 vCPUs (AMD EPYC, Intel Xeon).", "r²SCAN+rVV10 single point of a slab in our DFT code, 2 runs (32 atoms): 33 to 36 s each on 16 vCPUs (AMD EPYC, Intel Xeon)."]}